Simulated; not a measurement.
{"what": "One Ar atom of 15 eV hits bare Cu(111), after adding 9.1 Cl per nm², along the normal, as an ion from a plasma would", "aimed_at": "a point 0.1 Å from the middle of the widest gap between the top atoms", "series": "Other records change one of the energy, the projectile, the angle, the aim and the surface.", "method": "Born–Oppenheimer dynamics on r²SCAN forces from plane-wave PAW DFT in VASP, at a cutoff of 400 eV, with the PAW files Cu, Cl_h and Ar_GW, the Γ point, Gaussian smearing of 0.2 eV and no dipole correction. Our script moved the atoms by velocity Verlet, with a varying time step. The slab was relaxed in r²SCAN, to forces of 0.04 eV/Å, and starts at rest, with no thermal or zero-point motion. The Ar arrives as a neutral atom with 15 eV far from the surface, and stands for an ion that has been neutralised on its way in. The atoms at the slab's back are on weak springs, with friction and a mass of at least 16 daltons, so that they take up the shock as a deep solid would. Atoms over 5.6 Å to the side of the first contact have a weaker friction, which takes up what would have spread sideways, unless the projectile has touched them or they're off their sites. Spin-polarised states are tried as atoms come loose, but only for H and for those with two or more unpaired electrons when free, and not always for fast ones, which can be taken out from 1 Å beyond a bond's length. If a trial's state is lower, and the atom or group that gains the moment is loose, that gets the difference back as motion, having been pulled back by too high a state. Otherwise the difference is lost. Whatever comes clear of the slab is taken out of the cell, and its energy is corrected for the rest of its way by calculating it and the slab apart. The run ends 60 fs after the last atom had 1 eV or was on its way out, or at a limit of time or steps. It goes on for up to 510 fs after the hardest collision while a halogen, or a projectile heavier than He, is driven in and most of the energy is potential, since it may then rebound. If a bond has changed, an atom other than H is over 2 Å from its place, or the slab has gained or lost an atom, it's then relaxed with its back held, which is a sudden quench.", "surface": "The slab was cut from the bulk crystal, with 5 atomic layers. The lowest 2 are held at the bulk's places. The modified layer is the lowest of 12,209 structures that a search on learned potentials tried, of which r²SCAN+rVV10 in our DFT code relaxed and ranked the best. It needn't be the form that a plasma leaves. For this impact it was repeated sideways, to 3 times the area. The cell is Cu₁₈₀Cl₁₈, over 198 Å², and 10.1 Å thick. Here only 36 atoms count as its back, and the rest are free. Before the impact, as judged by distance, 18 of the cell's 18 Cl atoms are already bonded to the host.", "known_errors": "This is one trajectory, and no yield or mean. The first collision changes smoothly with the aim and the energy, but what leaves and what damage stays can change wholly with a shift of a few tenths of an Å, as a real surface's vibrations would bring. The surface is undamaged, where one under a plasma is soon disordered. The electrons stay in their ground state, so an ion's neutralisation energy and any heating of the electrons are left out. Along the part of its path that lies no more than 1 Å outside the slab, Lindhard and Scharff's formula puts the projectile's loss to them at 1.6 eV (11% of its energy), which is only a rough guide for so slow an atom. The usual cells' sizes and frictions were tested with the learned potential NEP89 and a ZBL repulsion, on 780 impacts of Ar at 25 to 75 eV on 13 surfaces, against cells of about 800 to 1,500 atoms, which for the amorphous ones were wider but no deeper. The projectile's fate was the same in 97%, and the energy that it kept differed by a mean 0.4% of the impact's. Where either cell lost an atom off its top, both lost as many in about 70%. The counts of broken bonds differed by 28% of their mean. This sort of impact hasn't been checked against measurements.", "depths": "Depths count down from the host's top, which is the highest atom of its own elements in the slab at rest, outside any loose molecule, and are negative above that. Bonds are judged by distance.", "first_atoms_near_the_line_of_flight_in_r²SCAN": [{"atom": "Cu", "depth_Å": 0.5, "off_the_line_by_Å": 0.09, "bonded_to": "9 Cu", "its_shortest_bond_Å": 2.45, "Bader_charge_e": 0.06}, {"atom": "Cu", "depth_Å": 2.46, "off_the_line_by_Å": 1.39, "bonded_to": "12 Cu", "its_shortest_bond_Å": 2.45, "Bader_charge_e": 0.02}, {"atom": "Cu", "depth_Å": 2.46, "off_the_line_by_Å": 1.5, "bonded_to": "12 Cu", "its_shortest_bond_Å": 2.45, "Bader_charge_e": 0.02}, {"atom": "Cu", "depth_Å": 2.46, "off_the_line_by_Å": 1.55, "bonded_to": "12 Cu", "its_shortest_bond_Å": 2.45, "Bader_charge_e": 0.02}], "outcome_in_r²SCAN": "The Ar is reflected, and keeps 2.54 eV (16.9% of its energy). Nothing else leaves within 193 fs. No bond is left broken or new.", "the_trajectory_in_r²SCAN": {"fs": 193, "steps": 65, "the_projectile's_greatest_depth_Å": -0.85, "its_closest_approaches_Å": {"Cl": 3.17, "Cu": 1.49}, "what_came_clear": [{"what": "Ar", "through": "the top", "clear_after_fs": 135, "kinetic_energy_far_away_eV": 2.54, "degrees_from_the_normal": 1, "turned_by_degrees": 179, "cost_of_the_rest_of_its_way_when_taken_out_eV": 0.1}], "greatest_kinetic_energy_of_one_of_the_slab's_atoms_eV": {"Cu": {"in_the_trajectory": 10.01, "from_a_head-on_collision_of_two_free_atoms": 14.22}, "Cl": {"in_the_trajectory": 0.02, "from_a_head-on_collision_of_two_free_atoms": 14.95}}, "where_the_energy_is_at_the_end_eV": {"the_motion_of_all_that_left": 2.54, "the_motion_of_all_that_stayed": 4.53, "potential_energy": 4.99, "taken_up_by_friction": 3.11, "lost_by_the_total's_error": -0.17}, "some_steps": {"columns": ["fs", "the projectile's depth, Å", "its kinetic energy, eV", "its nearest atom, Å", "the slab's kinetic energy, eV", "the potential energy, eV"], "rows": [[1.3, -3.51, 15.06, "Cl 3.74", 0.0, -0.06], [8.9, -2.86, 15.01, "Cu 3.36", 0.0, -0.03], [16.6, -2.21, 14.82, "Cu 2.71", 0.0, 0.16], [24.3, -1.56, 13.86, "Cu 2.06", 0.01, 1.1], [34.9, -0.88, 1.4, "Cu 1.49", 3.48, 10.26], [60.2, -1.41, 2.11, "Cu 3.02", 6.56, 6.47], [79.6, -2.06, 2.43, "Cl 3.22", 6.02, 6.72], [98.3, -2.71, 2.58, "Cl 3.41", 6.4, 6.15], [116.6, -3.36, 2.64, "Cl 3.71", 5.38, 7.12], [134.8, -4.01, 2.64, "Cl 4.09", 4.34, 7.9], [175.0, null, null, null, 3.88, 6.14]]}}, "the_hardest_collision": {"about": "The step with the greatest force on the projectile, before anything had left. Its potential energy counts from the slab at rest and the projectile far away, and is a single point in each method on r²SCAN's structures. ", "fs": 34.9, "depth_Å": -0.88, "nearest_atom": "Cu", "distance_Å": 1.49, "r²SCAN_force_eV_per_Å": 42.7, "the_projectile's_kinetic_energy_eV": 1.4, "potential_energy_eV": {"r²SCAN": 10.26, "r²SCAN+rVV10": 10.0, "PBEsol": 9.81, "RPBE": 11.38}, "the_methods'_spread": "1.57 eV, which is 10% of the impact's energy"}, "starting_structure": {"about": "36 atoms at and beneath the first contact, relaxed in r²SCAN. All places are in Cartesian Å, with x and y from the aim, and z from the host's top. The line of flight crosses x = y = 0 at z = 0.00.", "cell": [[13.081, 7.553, 0.0], [-13.081, 7.553, 0.0], [0.0, 0.0, 24.1]], "atoms": ["Cl 3.01 -1.08 1.57", "Cl -0.74 3.19 1.57", "Cl -2.56 -2.19 1.56", "Cl 2.38 2.14 1.54", "Cl 0.54 -3.25 1.54", "Cl -3.21 1.03 1.54", "Cu 4.26 -2.54 0.00", "Cu 4.26 2.49 -0.08", "Cu 2.09 -3.79 -0.22", "Cu -4.44 -0.04 -0.23", "Cu 4.27 -0.03 -0.23", "Cu 2.08 3.74 -0.23", "Cu -2.28 3.76 -0.23", "Cu -2.29 -3.81 -0.23", "Cu 2.04 -1.28 -0.41", "Cu -0.08 2.44 -0.41", "Cu -2.24 -1.26 -0.42", "Cu 2.05 1.19 -0.42", "Cu -0.11 -2.51 -0.43", "Cu -2.22 1.22 -0.42", "Cu -0.09 -0.03 -0.50", "Cu 3.59 -1.29 -2.32", "Cu -0.84 3.78 -2.32", "Cu -3.03 -2.58 -2.32", "Cu 3.58 1.23 -2.35", "Cu -3.02 2.52 -2.34", "Cu -0.84 -3.84 -2.35", "Cu -3.00 -0.03 -2.41", "Cu 1.36 2.48 -2.41", "Cu 1.37 -2.54 -2.41", "Cu 1.39 -0.03 -2.46", "Cu -0.83 1.25 -2.46", "Cu -0.83 -1.30 -2.46", "Cu 0.64 1.23 -4.48", "Cu 0.63 -1.28 -4.48", "Cu -1.54 -0.02 -4.49"]}, "run_times": ["r²SCAN relaxation in VASP (198 atoms): 5,677 s on 32 vCPUs (Intel Xeon).", "single points of a free atom or molecule in VASP, in several spin states (r²SCAN) (1 atoms): 32 s on 16 vCPUs (AMD EPYC).", "a leg of a r²SCAN trajectory in VASP, 2 runs (199 atoms): 8,012 to 12,414 s each on 32 vCPUs (AMD EPYC, Intel Xeon).", "single points in VASP (r²SCAN, r²SCAN+rVV10, PBEsol, RPBE), 2 runs (198 to 199 atoms): 2,389 to 3,278 s each on 32 vCPUs (Intel Xeon).", "single points of a free atom or molecule in VASP, in several spin states (r²SCAN, r²SCAN+rVV10, PBEsol, RPBE) (1 atoms): 54 s on 16 vCPUs (AMD EPYC).", "r²SCAN relaxation in VASP, after an impact (198 atoms): 5,944 s on 32 vCPUs (AMD EPYC).", "r²SCAN single point in VASP, with Bader's charges by critic2 (198 atoms): 3,346 s on 32 vCPUs (AMD EPYC)."]}